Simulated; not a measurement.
{"series": "Local modes of Si_Al–v_Al in wurtzite AlN, by charge", "what_changes": "the charge", "about": "These values are gathered from the members' own records, and the series may have further members that aren't given here. A pair of members is compared in the methods that have both. The methods disagree on it if two put it in opposite orders, each by more than any stated margin, and it's otherwise too close to tell if one is within that margin. Signs are counted likewise. A percentage is null where the mean size is within the margin. Agreement between methods doesn't show that they're right.", "quantities": [{"quantity": "the harmonic wavenumber of the highest local vibrational mode of the defect's light atoms and their neighbours, in cm⁻¹", "methods_and_checks": ["Plane-wave PAW DFT in VASP, by finite displacements, in cells of 64 to 224 sites. Each method relaxes the defect itself, on one fixed lattice. A mode counts as local only outside the host's phonon bands, so a defect with none may still vibrate faster than one whose mode lies in a gap between them. Another method's value is for the mode that is highest in r²SCAN, though it may not be that method's own highest. It's r²SCAN's value times their ratio, which may be from a smaller cell or fewer k-points. A small v is a vacancy. For modes of heavier atoms, r²SCAN passed a check against 45 measured lines in semiconductors, with none in an oxide. It found no mode for one. Its harmonic values of the rest were 2.0% off on average and 9% at worst, and its changes between defects in one host were 8% off, with the right sign in 269 of the 270 that were over 3%. HSE06 was about 2% off, and PBEsol and RPBE 3 to 4% too low."], "members": [{"member": "-2", "note": "In r²SCAN it lies 10% above the host's phonon bands. The light atom with the largest share is Si (22%), which is nearest to N at 1.68 Å and N at 1.79 Å.", "r²SCAN": 987.0, "HSE06": 995.0, "PBEsol": 973.0, "RPBE": 973.0}, {"member": "-1", "note": "In r²SCAN it lies 9% above the host's phonon bands. The light atom with the largest share is Si (22%), which is nearest to N at 1.68 Å and N at 1.80 Å.", "r²SCAN": 977.0, "HSE06": 982.0}, {"member": "0", "note": "In r²SCAN it lies 8% above the host's phonon bands. The light atom with the largest share is Si (22%), which is nearest to N at 1.69 Å and N at 1.80 Å.", "r²SCAN": 970.0, "HSE06": 970.0, "PBEsol": 952.0, "RPBE": 954.0}, {"member": "+1", "note": "In r²SCAN it lies 2% above the host's phonon bands, but so near them that the longest longitudinal optical waves, which the cell lacks, may reach it. The light atom with the largest share is Si (17%), which is nearest to N at 1.72 Å and N at 1.79 Å. Its spin is undecided.", "r²SCAN": 912.0, "HSE06": 939.0, "PBEsol": 871.0, "RPBE": 873.0}], "agreement": {"margin": 10.0, "all methods": {"on_each_member's_sign": {"agree": 4, "disagree": 0}, "on_each_pair's_order": {"agree": 4, "disagree": 0, "too_close_to_tell": 2}}, "HSE06 against r²SCAN": {"on_each_member's_sign": {"agree": 4, "disagree": 0}, "on_each_pair's_order": {"agree": 4, "disagree": 0, "too_close_to_tell": 2}, "mean_difference": 10.0, "mean_absolute_difference_as_percent_of_the_mean_size": 1.0, "mean_absolute_difference_in_changes_between_members_as_percent_of_their_mean_size": 36.2}, "PBEsol against r²SCAN": {"on_each_member's_sign": {"agree": 3, "disagree": 0}, "on_each_pair's_order": {"agree": 3, "disagree": 0}, "mean_difference": -24.3, "mean_absolute_difference_as_percent_of_the_mean_size": 2.5, "mean_absolute_difference_in_changes_between_members_as_percent_of_their_mean_size": 36.0}, "RPBE against r²SCAN": {"on_each_member's_sign": {"agree": 3, "disagree": 0}, "on_each_pair's_order": {"agree": 3, "disagree": 0}, "mean_difference": -23.0, "mean_absolute_difference_as_percent_of_the_mean_size": 2.4, "mean_absolute_difference_in_changes_between_members_as_percent_of_their_mean_size": 33.3}}}]}